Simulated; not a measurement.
{"property": "how strain changes a point defect's energies", "host": "wurtzite GaN", "formula": "GaN", "defect": "Hg on a site of Ga", "symbol": "Hg_Ga", "method": "Plane-wave PAW DFT, in a supercell of 300 sites with one k-point at Γ, Gaussian smearing of 0.01 eV and no symmetry, at 0 K and without vibrations, dispersion or spin–orbit coupling. Each charge starts from its own lowest site, structure and spin, which a search of many sites, rebonded shapes and random moves had found in r²SCAN and HSE06, without strain. HSE06 relaxed the atoms to 0.005 eV/Å without strain, and to 0.01 at each strain of the series. DD-r²SCAN and r²SCAN each moved the atoms again, without strain. Each method has its own lattice and elastic constants, and its cutoff's middle is 510 eV in HSE06, 570 eV in DD-r²SCAN and 570 eV in r²SCAN. DD-r²SCAN is a dielectric-dependent global hybrid on r²SCAN, whose 18.4% of exact exchange is the inverse of r²SCAN's optical permittivity. G₀W₀ gives only the slope of the host's gap, on r²SCAN's orbitals and lattice and among 6×6×2 k-points, and warned that its gap or screening isn't converged. Each relaxed cell was searched for lower electronic states, with an open shell's net spin held. A strained one starts from the unstrained structure and magnetic order, so another form may come lower under strain. Dipoles come from the stress less the perfect supercell's, averaged over the defect's own symmetry. Charged formation energies have Kumagai and Oba's correction, with r²SCAN's static permittivity and its slope in the strain. Their dipoles take the band edge's own slope, in place of the program's estimated offset.", "known_error": "Against measurements, and as a share of their mean size, HSE06 missed the volumes of 12 dopants in Si, Ge, GaAs and diamond by 20% on average, the pressure shifts of 16 levels in Si, Ge, GaAs and InP by 19%, and the traceless dipoles of 6 defects in Si and diamond by 26%, with every clear sign right. Most of those levels' shifts are largely the band's own. No other host was checked, and so no oxide or nitride.", "definitions": "Strain and stress are positive in tension. The conventional cell's a lies along x and its b in the plane of x and y, and tensors are listed as xx, yy, zz, yz, xz and xy. The elastic dipole is minus the formation energy's slope in the strain, with the atoms' chemical potentials fixed. The relaxation volume is that energy's slope in the pressure, where 1 Å³ is 6.24 meV/GPa. It's the crystal's change of volume at a fixed number of sites. An atom's listed neighbours are only its nearest, and may leave out bonds that are over about a tenth longer. A charged defect's values depend on where its electrons go, and have the Fermi level tied to the valence band's top unless they name the conduction band. Where a strain splits either edge, dipoles and slopes take its mean, while the series takes the highest valence state and the lowest conduction one. Under biaxial strain the crystal is a film on the named plane with a free face, and under uniaxial stress a bar along the named direction with free sides, both by linear elasticity. Slopes are for the printed orientation under each equivalent plane or direction. The series takes at each sign the one that lowers the energy most, as if the defect could turn. Each charge is oriented and turned by itself, so the difference of two charges' printed slopes needn't be a level's. The values hold only for the printed form and its copies under the host's symmetry. Any form on an unlike site or along an unlike bond (basal instead of along c, or the reverse) wasn't strained, though it can lie close in energy and have slopes of the other sign.", "notes": ["In r²SCAN the dipole of the charge +1 has other axes than in HSE06, so that state has turned or taken another distortion."], "host_crystal": {"space_group": "P6_3mc", "a_b_c_Å": {"HSE06": [3.185, 3.185, 5.178], "DD-r²SCAN": [3.171, 3.171, 5.157], "r²SCAN": [3.184, 3.184, 5.184]}, "volume_per_atom_Å3": {"HSE06": 11.37, "DD-r²SCAN": 11.23, "r²SCAN": 11.38}, "bulk_modulus_GPa": {"HSE06": 199, "DD-r²SCAN": 209, "r²SCAN": 196}, "elastic_constants_in_HSE06_GPa": {"C11": 368, "C12": 134, "C13": 96, "C33": 402, "C44": 101, "C66": 117}, "band_gap_eV": {"HSE06": 3.22, "DD-r²SCAN": 3.81, "r²SCAN": 2.37}, "gap_under_pressure_meV_per_GPa": {"HSE06": 38.6, "DD-r²SCAN": 37.6, "r²SCAN": 35.7, "G₀W₀": 46.2}, "dipole_to_add_per_unit_charge_for_the_conduction_band_in_HSE06_eV": [5.9, 5.9, 11.2, 0.0, 0.0, 0.0]}, "states": [{"charge": 1, "net_spin_μB": 2, "structure_in_HSE06": {"point_group_within_0.04_Å": "m", "in_words": "One Hg has 2 N at 2.11 Å and 2 N at 2.28 to 2.29 Å, and lies 0.16 Å from a site of Ga, which in the perfect crystal has 4 neighbours at a mean 1.95 Å. The largest moments, in μB, are 0.50 on N, 0.47 on N, 0.20 on Hg and 0.14 on N.", "nearest_atoms_Å": ["Hg 0.00 0.00 0.00", "N -0.16 2.02 -0.60", "N 1.67 -1.15 -0.60", "N -1.90 -1.10 -0.61", "N -0.11 -0.07 2.29"]}, "Bader_charges_and_volumes_in_HSE06": "Hg +0.80 e and 18.2 Å³; the perfect host's Ga +1.69 e and 9.1 Å³; the perfect host's N -1.69 e and 13.7 Å³", "elastic_dipole_eV": {"HSE06": [13.1, 16.7, 9.3, 0.1, 0.1, -3.1], "DD-r²SCAN": [14.0, 17.8, 10.0, 0.1, 0.1, -3.3], "r²SCAN": [10.5, 10.5, 14.9, 0.0, 0.0, 0.0]}, "relaxation_volume_Å3": {"HSE06": 10.5, "DD-r²SCAN": 10.7, "r²SCAN": 9.8}, "relaxation_volume_with_the_Fermi_level_at_the_conduction_band_Å3": {"HSE06": 16.7, "DD-r²SCAN": 16.7, "r²SCAN": 15.5}, "slopes_of_the_formation_energy": {"meV_per_%_of_biaxial_strain": {"(0 0 1)": {"HSE06": -253, "DD-r²SCAN": -269, "r²SCAN": -140}}, "meV_per_%_of_strain_under_uniaxial_stress": {"[1 0 0], [1 1 0]": {"HSE06": -62, "DD-r²SCAN": -66, "r²SCAN": -47}, "[0 1 0]": {"HSE06": -133, "DD-r²SCAN": -141, "r²SCAN": -47}}}}, {"charge": 0, "net_spin_μB": 1, "structure_in_HSE06": {"point_group_within_0.04_Å": "m", "in_words": "One Hg has 4 N at 2.17 to 2.31 Å, and lies on a site of Ga, which in the perfect crystal has 4 neighbours at a mean 1.95 Å. The largest moments, in μB, are 0.50 on N and 0.10 on Hg.", "nearest_atoms_Å": ["Hg 0.00 0.00 0.00", "N -0.11 2.02 -0.79", "N -0.10 -0.06 2.17", "N 1.70 -1.10 -0.79", "N -1.89 -1.09 -0.78"]}, "Bader_charges_and_volumes_in_HSE06": "Hg +0.74 e and 18.3 Å³", "elastic_dipole_eV": {"HSE06": [10.1, 12.3, 14.4, -0.5, -0.8, -1.9], "DD-r²SCAN": [10.9, 13.1, 15.2, -0.5, -0.9, -1.9], "r²SCAN": [9.3, 11.8, 14.5, -0.2, -0.3, -2.2]}, "relaxation_volume_Å3": {"HSE06": 9.9, "DD-r²SCAN": 10.0, "r²SCAN": 9.7}, "slopes_of_the_formation_energy": {"meV_per_%_of_biaxial_strain": {"(0 0 1)": {"HSE06": -155, "DD-r²SCAN": -165, "r²SCAN": -143}}, "meV_per_%_of_strain_under_uniaxial_stress": {"[1 0 0], [1 1 0]": {"HSE06": -38, "DD-r²SCAN": -41, "r²SCAN": -32}, "[0 1 0]": {"HSE06": -82, "DD-r²SCAN": -85, "r²SCAN": -82}}}}, {"charge": -1, "net_spin_μB": 0, "structure_in_HSE06": {"point_group_within_0.1_Å": "3m", "in_words": "One Hg has 4 N at 2.21 to 2.22 Å, and lies on a site of Ga, which in the perfect crystal has 4 neighbours at a mean 1.95 Å.", "nearest_atoms_Å": ["Hg 0.00 0.00 0.00", "N 0.00 0.00 2.21", "N 0.00 2.08 -0.76", "N 1.80 -1.04 -0.76", "N -1.80 -1.04 -0.76"]}, "Bader_charges_and_volumes_in_HSE06": "Hg +0.70 e and 18.4 Å³", "elastic_dipole_eV": {"HSE06": [11.2, 11.2, 14.7, 0.0, 0.0, 0.0], "DD-r²SCAN": [11.7, 11.7, 15.5, 0.0, 0.0, 0.0], "r²SCAN": [11.0, 11.0, 14.8, 0.0, 0.0, 0.0]}, "relaxation_volume_Å3": {"HSE06": 10.0, "DD-r²SCAN": 9.9, "r²SCAN": 10.0}, "relaxation_volume_with_the_Fermi_level_at_the_conduction_band_Å3": {"HSE06": 3.8, "DD-r²SCAN": 3.9, "r²SCAN": 4.3}, "slopes_of_the_formation_energy": {"meV_per_%_of_biaxial_strain": {"(0 0 1)": {"HSE06": -154, "DD-r²SCAN": -159, "r²SCAN": -150}}, "meV_per_%_of_strain_under_uniaxial_stress": {"[1 0 0], [1 1 0], [0 1 0]": {"HSE06": -52, "DD-r²SCAN": -54, "r²SCAN": -51}}}}], "levels": [{"transition": "(+1/0)", "above_the_valence_band_eV": {"HSE06": 0.22, "DD-r²SCAN": 0.46, "r²SCAN": 0.04}, "growth_of_its_distance_from_the_valence_band_meV_per_GPa": {"HSE06": -4, "DD-r²SCAN": -4, "r²SCAN": -1}, "growth_of_its_distance_from_the_conduction_band_meV_per_GPa": {"HSE06": 42, "DD-r²SCAN": 42, "r²SCAN": 36}}, {"transition": "(0/-1)", "above_the_valence_band_eV": {"HSE06": 0.75, "DD-r²SCAN": 1.01, "r²SCAN": 0.44}, "growth_of_its_distance_from_the_valence_band_meV_per_GPa": {"HSE06": 1, "DD-r²SCAN": 0, "r²SCAN": 2}, "growth_of_its_distance_from_the_conduction_band_meV_per_GPa": {"HSE06": 38, "DD-r²SCAN": 38, "r²SCAN": 34}}], "agreement_of_the_methods": "Each of the defect's volumes and slopes has 3 methods. Of the 16 that aren't close to zero, they agree on every sign, and their range is a median 12% of the largest size. They differ on the order of the charges' volumes.", "series_in_HSE06": {"hydrostatic_pressure": {"volume_change_%": [-1.5, 0.0, 1.5], "pressure_GPa": [3.09, 0.0, -2.88], "band_gap_eV": [3.341, 3.225, 3.11], "charge_+1": {"change_in_formation_energy_meV": [196, 0, -193], "the_same_at_the_conduction_band_meV": [312, 0, -308], "mean_distance_from_Hg_to_its_4_nearest_N_Å": [2.183, 2.197, 2.213]}, "charge_0": {"change_in_formation_energy_meV": [186, 0, -183], "mean_distance_from_Hg_to_its_4_nearest_N_Å": [2.194, 2.207, 2.22]}, "charge_-1": {"change_in_formation_energy_meV": [188, 0, -184], "mean_distance_from_Hg_to_its_4_nearest_N_Å": [2.207, 2.217, 2.227]}, "(+1/0)_above_the_valence_band_eV": [0.214, 0.224, 0.235], "(0/-1)_above_the_valence_band_eV": [0.75, 0.748, 0.747]}, "biaxial_strain_on_(0 0 1)": {"strain_%": [-2.0, -1.0, 0.0, 1.0, 2.0], "stress_GPa": [-9.77, -4.71, 0.0, 4.37, 8.4], "volume_change_per_unit_strain": 1.52, "band_gap_eV": [3.321, 3.282, 3.225, 3.094, 2.944], "rise_of_the_valence_top_beyond_its_mean_slope_meV": [15, 4, 0, 62, 137], "charge_+1": {"change_in_formation_energy_meV": [510, 254, 0, -192, -375], "the_same_at_the_conduction_band_meV": [606, 311, 0, -323, -656], "mean_distance_from_Hg_to_its_4_nearest_N_Å": [2.17, 2.183, 2.197, 2.213, 2.23]}, "charge_0": {"change_in_formation_energy_meV": [288, 150, 0, -160, -330], "mean_distance_from_Hg_to_its_4_nearest_N_Å": [2.179, 2.192, 2.207, 2.222, 2.238]}, "charge_-1": {"change_in_formation_energy_meV": [287, 148, 0, -216, -445], "mean_distance_from_Hg_to_its_4_nearest_N_Å": [2.194, 2.205, 2.217, 2.229, 2.242]}, "(+1/0)_above_the_valence_band_eV": [0.002, 0.12, 0.224, 0.256, 0.269], "(0/-1)_above_the_valence_band_eV": [0.747, 0.747, 0.748, 0.692, 0.633]}, "uniaxial_stress_along_[1 0 0]_unless_another_is_named": {"strain_%": [-1.0, 0.0, 1.0], "stress_GPa": [-3.15, 0.0, 3.02], "volume_change_per_unit_strain": 0.52, "band_gap_eV": [3.206, 3.225, 3.166], "rise_of_the_valence_top_beyond_its_mean_slope_meV": [39, 0, 36], "charge_+1": {"direction": ["[1 0 0]", null, "[0 1 0]"], "change_in_formation_energy_meV": [88, 0, -98], "the_same_at_the_conduction_band_meV": [69, 0, -157], "mean_distance_from_Hg_to_its_4_nearest_N_Å": [2.187, 2.197, 2.203]}, "charge_0": {"direction": ["[1 0 0]", null, "[0 1 0]"], "change_in_formation_energy_meV": [31, 0, -84], "mean_distance_from_Hg_to_its_4_nearest_N_Å": [2.201, 2.207, 2.211]}, "charge_-1": {"change_in_formation_energy_meV": [11, 0, -90], "mean_distance_from_Hg_to_its_4_nearest_N_Å": [2.213, 2.217, 2.221]}, "(+1/0)_above_the_valence_band_eV": [0.167, 0.224, 0.239], "(0/-1)_above_the_valence_band_eV": [0.729, 0.748, 0.742]}}, "run_times": ["HSE06 relaxation and search for lower states of the perfect supercell, in the DFT code (300 atoms): 44 s on one H100.", "HSE06 relaxation and search for lower states, in the DFT code, 3 runs (300 atoms): 2,251 to 2,996 s each on 32 vCPUs (AMD EPYC 9755).", "HSE06 relaxations and searches for lower states under strain of the perfect supercell, in the DFT code, 4 runs (300 atoms): 83 to 145 s each on one H200.", "HSE06 relaxations and searches for lower states under strain, in the DFT code, 3 runs (300 atoms): 8,676 to 14,562 s each on 32 vCPUs (AMD EPYC, Intel Xeon).", "DD-r²SCAN relaxation and search for lower states of the perfect supercell, in the DFT code (300 atoms): 58 s on one H200.", "DD-r²SCAN relaxation and search for lower states, in the DFT code, 3 runs (300 atoms): 74 to 93 s each on one H100.", "r²SCAN relaxation and search for lower states of the perfect supercell, in the DFT code (300 atoms): 103 s on 32 vCPUs (AMD EPYC).", "r²SCAN relaxation and search for lower states, in the DFT code, 3 runs (300 atoms): 198 to 757 s each on 32 vCPUs (AMD EPYC, Intel Xeon)."]}